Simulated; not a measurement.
{"property": "wetting of a surface by a metal: the energies of its first pseudomorphic layers", "metal": "Pt", "substrate": "monolayer WS₂", "series": ["Whole layers on monolayer WS₂, by the metal", "Whole layers of Pt, by the substrate"], "slab": "It's one free-standing layer. Its cell has 3 atoms.", "method": "Plane-wave PAW DFT, with a dipole correction, a 15×15 k-mesh and 0.15 eV of Gaussian smearing, from which the energies are extrapolated to none. r²SCAN+rVV10 (cutoff 570 eV) chose the structures. PBEsol (420 eV) and rev-vdW-DF2 (420 eV) relaxed those again wherever they give a value, with no wider search. Each of these has its own lattice constant. In the DFT code each final energy had a search for lower electronic states with collinear spins, which doesn't try every magnetic order. There is no spin–orbit, zero-point or thermal term, and no vibrations were calculated. The free atom is in each method's lowest state, which needn't be the real atom's.", "search": "Each layer has one atom in the face's smallest cell. It was relaxed from several symmetric places on each of the lowest stacks so far. Each method then relaxed the best again from a shifted start with no symmetry, while the other places may be saddles. Structures in which the metal tears the sheet weren't searched for, and can lie lower. The face's smallest cell allows nothing with a longer period, such as a slightly denser or looser layer, a dislocation, a ripple, or an alloy or antiferromagnetic order within a layer, any of which could lie lower. The clean face is unreconstructed too, which favours wetting where the real one reconstructs.", "definitions": "A layer's energy is the best stack's with it less the best without it, for each atom, over the unstrained bulk metal. If the first is negative, a whole layer is lower than large islands on this bare surface, so the metal wets it in equilibrium. If it's positive, this pseudomorphic layer alone doesn't wet.", "known_errors": "This method missed our own mark against measurements. In r²SCAN+rVV10 the first layer's sign gave the observed growth in 29 of 35 pairs, and wrongly said 'wets' in 1 and 'does not wet' in 5, while guessing that metals alone are wetted gets 29. Most of the latter misses are cobalt's. Real growth needn't be in equilibrium, and no nitride or carbide was among those pairs. On twelve of their own faces, metals' layers, which should be zero, were within 0.04 eV of it (about 1% of their cohesive energies). The smallest cell can hold a layer that isn't stable. ", "doubts": ["Some of these results are doubtful; see the notes after them."], "layers'_energies_over_the_bulk_metal_eV": {"layer 1": {"r²SCAN+rVV10": 2.04, "PBEsol": 2.03, "rev-vdW-DF2": 1.93}, "layer 2": {"r²SCAN+rVV10": 0.34, "PBEsol": 0.3, "rev-vdW-DF2": 0.27}, "layer 3": {"r²SCAN+rVV10": 0.2, "PBEsol": 0.21, "rev-vdW-DF2": 0.16}}, "agreement_on_the_sign": {"layer 1": "all 3 methods agree", "layer 2": "all 3 methods agree", "layer 3": "all 3 methods agree"}, "first_layer's_change_of_the_surface_energy_J_per_m2": {"r²SCAN+rVV10": 3.75, "PBEsol": 3.79, "rev-vdW-DF2": 3.54}, "first_layer's_binding_against_free_atoms_eV": {"r²SCAN+rVV10": 4.07, "PBEsol": 4.39, "rev-vdW-DF2": 3.98}, "free_atom's_unpaired_electrons": {"r²SCAN+rVV10": 2.0, "PBEsol": 2.0, "rev-vdW-DF2": 2.0}, "bulk_metal_cohesive_energy_eV": {"r²SCAN+rVV10": 6.11, "PBEsol": 6.41, "rev-vdW-DF2": 5.9}, "in_r²SCAN+rVV10": {"surface_cell_ang": [[3.17, 0.0], [1.585, 2.745]], "bulk_metal": "fcc, with a = 3.926 Å", "principal_strains_of_the_layers_percent": {"against its own fcc (111)": [14.2, 14.2]}, "clean_slab": {"highest_filled_and_lowest_empty_level_on_the_mesh_from_the_vacuum_eV": [-5.95, -3.98]}, "with 1 layer": {"neighbours_beneath_from_the_first_layer_up": ["1 S at 2.22 Å, and straight above S at a depth of 2.22 Å"], "top_layer's_other_places_over_this_one_eV": {"2 S at 2.40 Å": 0.35, "3 S at 2.42 Å, and straight above W at a depth of 3.19 Å": 0.44}, "bader_charges_from_the_first_layer_up_e": [-0.03], "Hirshfeld_moments_from_the_first_layer_up_muB": [0.63], "top_layer's_d_band_centre_within_-10_to_8_eV_of_the_Fermi_level_eV": -2.07, "work_function_eV": 5.12, "atoms_ang": ["S 1.585 0.915 2.039", "W 0.000 0.000 3.602", "S 1.585 0.915 5.166", "Pt 1.586 0.915 7.384"]}, "with 2 layers": {"neighbours_beneath_from_the_first_layer_up": ["1 S at 2.27 Å, and straight above S at a depth of 2.27 Å", "3 Pt at 2.66 Å"], "bader_charges_from_the_first_layer_up_e": [0.07, -0.06], "Hirshfeld_moments_from_the_first_layer_up_muB": [0.5, 0.55], "top_layer's_d_band_centre_within_-10_to_8_eV_of_the_Fermi_level_eV": -1.8, "work_function_eV": 5.73, "atoms_ang": ["S 1.584 0.916 2.027", "W -0.001 0.000 3.589", "S 1.584 0.916 5.160", "Pt 1.587 0.914 7.434", "Pt 3.171 1.830 9.367"]}, "with 3 layers": {"neighbours_beneath_from_the_first_layer_up": ["1 S at 2.33 Å, and straight above S at a depth of 2.33 Å", "3 Pt at 2.65 Å", "3 Pt at 2.60 Å, and straight above W at a depth of 7.66 Å"], "bader_charges_from_the_first_layer_up_e": [-0.03, 0.13, -0.08], "Hirshfeld_moments_from_the_first_layer_up_muB": [0.0, 0.0, 0.0], "top_layer's_d_band_centre_within_-10_to_8_eV_of_the_Fermi_level_eV": -2.07, "work_function_eV": 5.22, "atoms_ang": ["S 1.580 0.917 2.029", "W -0.005 0.002 3.591", "S 1.581 0.917 5.165", "Pt 1.590 0.913 7.495", "Pt 3.174 1.828 9.411", "Pt 4.760 2.743 11.253"]}}, "notes_on_the_results": {"doubts": ["The program questioned the state or energy of the free atom in PBEsol (fractionally_occupied_shell) and the free atom in rev-vdW-DF2 (fractionally_occupied_shell)."]}, "run_times": ["r²SCAN+rVV10 scan of a sheet's lattice constant in the DFT code (3 atoms): 13 s on 8 vCPUs (AMD EPYC).", "r²SCAN+rVV10 relaxation of a clean slab (3 atoms): 20 s on 16 vCPUs (AMD EPYC).", "r²SCAN+rVV10 relaxation of whole layers, with the search for lower states, in the DFT code, 31 runs (4 to 6 atoms): 59 to 523 s each on 8 vCPUs (AMD EPYC, Intel Xeon).", "r²SCAN+rVV10 relaxation of whole layers from a shifted start, with no symmetry, in the DFT code, 3 runs (4 to 6 atoms): 27 to 46 s each on 8 vCPUs (AMD EPYC).", "PBEsol scan of a sheet's lattice constant in the DFT code (3 atoms): 12 s on 8 vCPUs (AMD EPYC).", "PBEsol relaxation of a clean slab (3 atoms): 4 s on 16 vCPUs (AMD EPYC).", "PBEsol relaxation of whole layers, with the search for lower states, in the DFT code, 3 runs (4 to 6 atoms): 35 to 39 s each on 8 vCPUs (AMD EPYC).", "PBEsol relaxation of whole layers from a shifted start, with no symmetry, in the DFT code, 3 runs (4 to 6 atoms): 14 to 30 s each on 8 vCPUs (AMD EPYC).", "rev-vdW-DF2 scan of a sheet's lattice constant in the DFT code (3 atoms): 23 s on 8 vCPUs (AMD EPYC).", "rev-vdW-DF2 relaxation of a clean slab (3 atoms): 4 s on 16 vCPUs (AMD EPYC).", "rev-vdW-DF2 relaxation of whole layers, with the search for lower states, in the DFT code, 3 runs (4 to 6 atoms): 40 to 51 s each on 8 vCPUs (AMD EPYC).", "rev-vdW-DF2 relaxation of whole layers from a shifted start, with no symmetry, in the DFT code, 3 runs (4 to 6 atoms): 21 to 42 s each on 8 vCPUs (AMD EPYC).", "r²SCAN+rVV10 single point of a clean slab, with the search for lower states, in the DFT code (3 atoms): 23 s on 16 vCPUs (AMD EPYC).", "r²SCAN+rVV10 states of a free atom in the DFT code (1 atoms): 323 s on 8 vCPUs (AMD EPYC).", "r²SCAN+rVV10 relaxation of a bulk metal in the DFT code (1 atoms): 10 s on 8 vCPUs (AMD EPYC).", "PBEsol single point of a clean slab, with the search for lower states, in the DFT code (3 atoms): 9 s on 16 vCPUs (AMD EPYC).", "PBEsol states of a free atom in the DFT code (1 atoms): 16 s on 8 vCPUs (AMD EPYC).", "PBEsol relaxation of a bulk metal in the DFT code (1 atoms): 7 s on 8 vCPUs (AMD EPYC).", "rev-vdW-DF2 single point of a clean slab, with the search for lower states, in the DFT code (3 atoms): 11 s on 16 vCPUs (AMD EPYC).", "rev-vdW-DF2 states of a free atom in the DFT code (1 atoms): 41 s on 8 vCPUs (AMD EPYC).", "rev-vdW-DF2 relaxation of a bulk metal in the DFT code (1 atoms): 9 s on 8 vCPUs (AMD EPYC)."]}